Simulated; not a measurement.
{"formula": "Hf3Ti2In3", "space_group": "P6_3/mcm", "property": "orbital make-up of the electronic states", "method": {"name": "r²SCAN, with Löwdin's projections of the states", "program": "our DFT code", "known_error": "In our tests on 61 crystals, our DFT code and VASP agreed within 0.05 eV on a centre and 1 point on a share nine times in ten, but another choice of orbitals often changes a share by 10 to 60% of itself, and typically moves a centre by 0.1 eV, or by 0.3 for an early metal's d and 0.7 for a metal's p."}, "notes": ["Our DFT code projects the states on free atoms' orbitals, made orthogonal by Löwdin's method, and our own script averages over energy, so counts and shares are approximate.", "A shell's centre is the mean energy of the middle 80% of its filled states, over all its element's atoms, and its marks are the means around their 10% and 90% points. Its count includes its share of the bonds, so a formally empty shell has one too.", "Energies are from the Fermi level, and states are counted down to −17 eV. A shell may have gaps between its marks, so its centre is a mean and needn't be a level. Weight in a distant band can pull a mark far out, and the centre too.", "Densities of states are of both spins, and are converged to about 5%, except beside narrow peaks and in dips. Those at the Fermi level are averaged over about 0.1 eV, so beside a steep edge they take in its tail.", "The rest of the states lies in shells that aren't named, such as most elements' outer s, or in no orbital, as between the atoms. Most metals' empty p shells aren't projected on, so their neighbours' counts and shares take in part of that weight.", "These states are calculated without spin–orbit coupling, which would split Hf 5d and In 5p.", "The remaining notes are on the crystal's structure and ground state.", "r²SCAN can give a metal moments that are too large, or that the real one lacks, and can choose the wrong order."], "caution": "The crystal's structure or ground state is in some doubt; see the notes after the results.", "values": {"filled_shells": {"Hf 5d": {"electrons_per_atom": 3.0, "centre_eV": -1.47, "lower_mark_eV": -4.5, "upper_mark_eV": -0.3}, "Ti 3d": {"electrons_per_atom": 2.8, "centre_eV": -1.15, "lower_mark_eV": -3.7, "upper_mark_eV": -0.2}, "In 5s": {"electrons_per_atom": 1.1, "centre_eV": -5.97, "lower_mark_eV": -7.9, "upper_mark_eV": -2.7}, "In 5p": {"electrons_per_atom": 2.6, "centre_eV": -2.24, "lower_mark_eV": -5.6, "upper_mark_eV": -0.6}}, "states_at_the_fermi_level_per_eV_per_atom": 0.64, "mean_states_per_eV_per_atom_in_ranges_from_the_fermi_level": {"−1.5 to 0 eV": 1.12, "−0.3 to 0 eV": 0.9, "0 to 0.3 eV": 0.46, "0 to 1.5 eV": 0.75}, "shares_at_the_fermi_level_percent": {"Hf 5d": 55, "Ti 3d": 34, "In 5p": 7, "the rest": 4}, "states_at_the_fermi_level_per_eV_per_atom_of_its_element": {"Hf 5d": 0.94, "Ti 3d": 0.85, "In 5s": 0.005, "In 5p": 0.12}}, "structure": {"cell": {"a": 8.27, "c": 5.609}, "sites": [["Hf", "6g", 0.2316, 0, 0.25], ["Ti", "4d", "1/3", "2/3", 0], ["In", "6g", 0.5966, 0, 0.25]], "relaxed_in": "r²SCAN", "starting_structure": "a guess, made by putting other elements into another crystal's structure, and relaxing or resizing it with learned potentials"}, "ground_state": {"method": "r²SCAN", "program": "our DFT code", "energy_above_hull_meV_per_atom": 0, "magnetic_order": "antiferromagnetic", "kind_of_order_is_decided_in_this_method": false}, "notes_on_the_results": {"notes": ["Within 1.5 eV of the Fermi level the density of states, per eV and atom and averaged over about 0.1 eV, is highest (1.52) at −1.25 eV. It stays above half of that from −1.63 to −0.12 eV, which reaches beyond those 1.5 eV. Within 1.5 eV of the Fermi level it is lowest (0.34) at +0.25 eV.", "The remaining notes are on the crystal's structure and ground state.", "The magnetic order is undecided, since the lowest states are too close to rank with confidence."]}, "run_times": {"this_property": ["Our DFT code, r²SCAN single point with density of states (32 atoms, 105 k-points, 480-point k-mesh for the density of states, spin-polarised): 9.4 min on 16 vCPUs (Intel Xeon)."]}}